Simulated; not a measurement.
{"material": "R-3 Te₄O₉(0001) on P-3m1 SrMg₂N₂(0001)", "family": "junctions of semiconductors and insulators", "design": {"substrate": "SrMg2N2", "film": "Te4O9", "fit": 1}, "method": "One abrupt interface between two stoichiometric slabs in vacuum, at 0 K, with the film strained to the substrate. Indices are on the axes of each space group's standard setting. Each crystal was relaxed beforehand in r²SCAN+rVV10 in VASP. The learned potential PET-MAD ranked its faces and endings, and with D3 chose the arrangement, and but for magnetic metals and some other magnets set the film's thinning and inner displacements and each slab's far face, which DFT holds as they are. r²SCAN+rVV10 in our DFT code (PAW, 480 eV, dipole correction) relaxed up to 6 Å on each side of the interface, and the same atoms of each slab alone, for up to three pairs of endings. The values are those of the pair with the highest work of separation less the cost of its two cuts, which is the potential's less what the bare slabs gain in DFT. Band edges are those of the unstrained bulk crystals in HSE06, plus any spin–orbit shift from r²SCAN in VASP, lined up by the atoms' potentials in each slab's middle, and followed to the interface along any field there.", "check_against_measurements": {"summary": "The valence offsets were compared with published measurements on 103 pairs, whatever face was measured, and the conduction offsets on 40, many of them derived from measured gaps. They were 0.91 and 0.93 eV off (root mean square). Half of the valence offsets were within 0.38 eV, but 19 missed by over 1 eV, and the worst by 3.9 eV. Sorted afterwards, those with a face that is said to be made neutral by a partly filled plane, or with a warning of a field, did no better than predicting no change, and those with a gap of over 6 eV were about 1.2 eV off. The work and the dipole are unchecked. About a fifth of the library was added after this comparison: most of its magnets, ordered alloys and semimetals, every crystal of over 24 atoms, and those with Pr, Nd or a noble gas.", "properties": {"valence offset": {"bar": "missed, with a mean error in a change of 0.92 eV, against a bar of 0.35 and 1.76 for predicting no change", "least_change_taken_as_resolved": "0.95 eV"}, "conduction offset": {"bar": "missed, with a mean error in a change of 0.70 eV, against a bar of 0.35 and 1.42 for predicting no change", "least_change_taken_as_resolved": "0.95 eV"}}}, "warnings": ["Only those faces of Te₄O₉ that have small cells were tried, so it may have one of lower energy.", "Nothing tests how far the two crystals would react in time, or whether this interface could be grown. Other faces, endings or oxygen contents can give very different values."], "caution": "Some of these results are doubtful; see the notes after them.", "substrate": {"formula": "SrMg2N2", "space_group": "P-3m1", "lattice_lengths_A": [3.603, 3.603, 6.334], "face": "(0001)", "cells_in_the_ending": 1, "outer_planes_before_relaxing": "Mg, N at 0.6 Å, Sr at 2.3 Å", "on_the_relaxed_bare_face": "each element's outermost atom lies at a depth of 0.0 Å for Mg, 0.6 Å for N and 2.3 Å for Sr", "hse06_gap_eV": 2.95, "r2scan_rvv10_gap_without_spin_orbit_coupling_eV": 2.42, "spin_orbit_coupling_included": true, "bare_ionisation_energy_eV": 3.93, "bare_electron_affinity_eV": 0.99}, "film": {"formula": "Te4O9", "space_group": "R-3", "lattice_lengths_A": [9.298, 9.298, 14.438], "face": "(0001)", "cells_in_the_ending": 1, "outer_planes_before_relaxing": "Te₃O₃, O₆ at 0.5 Å, Te at 1.1 Å, Te at 1.6 Å", "on_the_relaxed_bare_face": "each element's outermost atom lies at a depth of 0.0 Å for O and 0.3 Å for Te", "note": "The lattice lengths are the unstrained crystal's, and the bare levels the strained film's.", "hse06_gap_eV": 3.62, "r2scan_rvv10_gap_without_spin_orbit_coupling_eV": 2.86, "spin_orbit_coupling_included": true, "bare_ionisation_energy_eV": 7.46, "bare_electron_affinity_eV": 3.84}, "fit": "1 cell of Te₄O₉(0001) on 7 of SrMg₂N₂(0001), with [1-210] along [5-4-10], in 78.7 Å² and 209 atoms; the film is strained by +2.5% and +2.5% in the plane and −1.9% along its normal", "values": {"valence_offset_eV": -2.32, "conduction_offset_eV": -1.65, "work_of_separation_J_per_m2": 1.07, "shortest_distance_across_A": 2.02, "interface_dipole_eV": 1.2, "alignment": "staggered (type II), with the lower conduction edge in Te₄O₉ and the higher valence edge in SrMg₂N₂"}, "standard_errors": {}, "definitions": {"valence_offset_eV": "The film's valence edge less the substrate's.", "conduction_offset_eV": "The film's conduction edge less the substrate's.", "work_of_separation_J_per_m2": "The energy to part the interface into two relaxed slabs, with the film still strained.", "shortest_distance_across_A": "The shortest distance between an atom of the substrate and one of the film.", "interface_dipole_eV": "How far joining raises the film's levels against the substrate's, from where a common vacuum level puts them."}, "search": ["the learned potential PET-MAD, with D3's dispersion, relaxed 32 placings, and has a work of separation of 1.41 J/m² for this one", "SrMg₂N₂ ends, before relaxing and in one cell of its face, in Mg, N at 0.6 Å, Sr at 2.3 Å", "Te₄O₉ ends, before relaxing and in one cell of its face, in Te₃O₃, O₆ at 0.5 Å, Te at 1.1 Å, Te at 1.6 Å"], "other_endings": [], "bonding": "shortest distance across 2.02 Å (O–Mg, the film's atom first); contacts within 1.17 times their covalent radii and 0.7 Å of both atoms' shortest: O–Mg 7.6 per nm² at 2.02–2.08 Å", "structure": {"cell_A": [[-1.801, 9.36, 0.0], [-7.205, -6.24, 0.0], [0.0, 0.0, 50.4]], "symbols": "Mg N Sr N Mg Mg N Sr N Mg Mg N Sr N Mg Mg N Sr N Mg Mg N Sr N Mg Mg N Sr N Mg Mg N Sr N Mg Mg N Sr N Mg Mg N Sr N Mg Mg N Sr N Mg Mg N Sr N Mg Mg N Sr N Mg Mg N Sr N Mg Mg N Sr N Mg Mg N Sr N Mg Mg N Sr N Mg Mg N Sr N Mg Mg N Sr N Mg Mg N Sr N Mg Mg N Sr N Mg Mg N Sr N Mg O O O Te Te Te O O O O O O Te Te O O O O O O Te Te Te O O O O O O Te Te Te O O O O O O Te Te O O O O O O Te Te Te O O O O O O Te Te Te O O O O O O Te Te O O O O O O Te Te Te O O O O O O Te Te Te O O O O O O Te Te O O O O O O Te Te Te O O O", "substrate_atoms": 105, "positions_from_the_learned_potential_A": [[-3.6, -2.08, 6.93], [-5.4, -1.04, 7.51], [-5.39, -3.11, 9.28], [-3.6, -2.08, 11.07], [-5.4, -1.04, 11.62], [-3.6, -2.08, 13.28], [-5.4, -1.04, 13.84], [-5.4, -3.12, 15.62], [-3.6, -2.08, 17.4], [-5.4, -1.04, 17.96], [-3.62, -2.08, 19.64], [-5.41, -1.05, 20.13], [-5.39, -3.1, 22.07], [-3.6, -2.1, 23.58], [-5.35, -0.95, 24.45], [-5.4, 1.04, 6.93], [-7.21, 2.08, 7.51], [-7.2, 0.01, 9.28], [-5.4, 1.04, 11.07], [-7.21, 2.08, 11.62], [-5.4, 1.04, 13.28], [-7.21, 2.08, 13.84], [-7.21, -0.0, 15.62], [-5.4, 1.04, 17.4], [-7.21, 2.08, 17.96], [-5.4, 1.04, 19.67], [-7.21, 2.09, 20.13], [-7.21, -0.02, 22.02], [-5.4, 1.04, 23.48], [-7.15, 1.98, 24.45], [-1.8, 1.04, 6.93], [-3.6, 2.08, 7.51], [-3.59, 0.01, 9.28], [-1.8, 1.04, 11.07], [-3.6, 2.08, 11.62], [-1.8, 1.04, 13.28], [-3.6, 2.08, 13.84], [-3.6, -0.0, 15.62], [-1.8, 1.04, 17.4], [-3.6, 2.08, 17.96], [-1.8, 1.04, 19.65], [-3.6, 2.08, 20.13], [-3.58, 0.0, 22.03], [-1.8, 1.03, 23.74], [-3.71, 2.08, 24.45], [-3.6, 4.16, 6.93], [-5.4, 5.2, 7.51], [-5.39, 3.13, 9.28], [-3.6, 4.16, 11.07], [-5.4, 5.2, 11.62], [-3.6, 4.16, 13.28], [-5.4, 5.2, 13.84], [-5.4, 3.12, 15.62], [-3.6, 4.16, 17.4], [-5.4, 5.2, 17.96], [-3.6, 4.15, 19.64], [-5.4, 5.2, 20.12], [-5.42, 3.13, 22.02], [-3.59, 4.17, 23.58], [-5.25, 5.24, 24.4], [-7.21, 4.16, 6.93], [-7.21, -4.16, 7.51], [-9.0, 3.13, 9.28], [-7.2, 4.16, 11.07], [-7.21, -4.16, 11.62], [-7.21, 4.16, 13.28], [-7.21, -4.16, 13.84], [0.0, 0.0, 15.62], [-7.21, 4.16, 17.4], [-7.21, -4.16, 17.96], [-7.21, 4.16, 19.65], [-7.21, -4.16, 20.14], [-9.0, 3.09, 22.07], [-7.2, 4.16, 23.73], [-7.2, -4.16, 24.34], [-7.21, -2.08, 6.93], [-1.8, 5.2, 7.51], [-1.79, 3.13, 9.28], [-7.2, -2.08, 11.07], [-1.8, 5.2, 11.62], [-7.21, -2.08, 13.28], [-1.8, 5.2, 13.84], [-1.8, 3.12, 15.62], [-7.21, -2.08, 17.4], [-1.8, 5.2, 17.96], [-7.21, -2.09, 19.65], [-1.8, 5.2, 20.12], [-1.82, 3.12, 22.07], [-7.21, -2.08, 23.73], [-1.91, 5.31, 24.39], [-1.8, 7.28, 6.93], [-1.8, -1.04, 7.51], [-3.59, 6.25, 9.28], [-1.8, 7.28, 11.07], [-1.8, -1.04, 11.62], [-1.8, 7.28, 13.28], [-1.8, -1.04, 13.84], [-3.6, 6.24, 15.62], [-1.8, 7.28, 17.4], [-1.8, -1.04, 17.96], [-1.79, 7.29, 19.64], [-1.8, -1.04, 20.12], [-3.6, 6.24, 21.94], [-1.81, 7.29, 23.58], [-1.84, -1.2, 24.4], [-2.54, 7.41, 43.47], [-3.13, 4.74, 43.47], [-3.35, -2.78, 43.47], [-5.28, -2.3, 43.16], [-8.38, 2.61, 43.16], [-2.57, 2.83, 43.16], [-4.4, 2.25, 43.02], [-4.86, -0.43, 43.02], [-6.96, 1.31, 43.02], [-1.87, 0.85, 42.68], [-7.34, -1.92, 42.68], [-7.0, 4.2, 42.68], [-3.61, 6.24, 42.39], [-5.41, 1.04, 41.82], [-5.16, -2.82, 41.34], [-8.88, 2.76, 41.34], [-2.18, 3.19, 41.34], [-4.57, 5.0, 41.19], [-2.41, -1.66, 41.19], [-2.04, 6.03, 41.19], [-1.89, 0.18, 40.9], [-7.92, -1.57, 40.9], [-6.41, 4.53, 40.9], [-6.49, -0.09, 40.72], [-5.84, 2.55, 40.72], [-3.88, 0.67, 40.72], [-6.11, -3.04, 38.64], [-6.79, -5.67, 38.65], [-1.52, 2.46, 38.64], [-3.53, 2.93, 38.45], [-4.72, -1.53, 38.46], [-7.99, 1.72, 38.46], [-2.6, 7.46, 38.24], [-3.06, 4.76, 38.23], [-3.36, -2.85, 38.24], [-7.36, -0.27, 37.97], [-5.56, 3.39, 37.95], [-3.31, -0.0, 37.97], [-7.21, -4.17, 37.56], [-3.61, 6.25, 37.07], [-3.46, 2.35, 36.66], [-5.26, -1.31, 36.67], [-7.51, 2.08, 36.67], [-1.02, 0.87, 36.4], [-7.76, -2.69, 36.4], [-5.65, -4.42, 36.39], [-7.3, -0.85, 36.18], [-6.1, 3.62, 36.16], [-2.84, 0.36, 36.18], [-4.7, 5.12, 35.98], [-2.24, -1.61, 35.98], [-2.1, 5.85, 35.98], [-4.31, 2.16, 33.92], [-4.98, -0.47, 33.93], [-6.93, 1.42, 33.92], [-1.73, 8.13, 33.73], [-2.91, 3.67, 33.74], [-4.38, -2.44, 33.74], [-6.21, -2.94, 33.52], [-6.66, -5.64, 33.51], [-1.56, 2.35, 33.52], [-5.56, 4.93, 33.25], [-1.96, -0.77, 33.23], [-1.5, 5.2, 33.25], [-5.41, 1.03, 32.84], [-7.21, -4.15, 32.35], [-1.66, 7.55, 31.94], [-3.46, 3.89, 31.95], [-3.91, -2.08, 31.95], [-6.42, -0.17, 31.68], [-5.96, 2.51, 31.68], [-3.85, 0.78, 31.67], [-5.49, 4.35, 31.46], [-2.5, -0.54, 31.44], [-8.24, -0.68, 31.46], [-1.1, 0.96, 31.26], [-7.64, -2.65, 31.26], [-5.7, -4.55, 31.26], [-2.42, 7.27, 29.19], [-3.31, 4.7, 29.19], [-3.29, -2.61, 29.19], [-5.26, -2.12, 29.15], [-8.21, 2.49, 29.15], [-2.75, 2.75, 29.15], [-4.56, 2.37, 28.58], [-4.68, -0.36, 28.59], [-6.98, 1.11, 28.58], [-2.22, 0.77, 28.63], [-7.24, -1.58, 28.62], [-6.76, 3.93, 28.62], [-3.61, 6.24, 28.05], [-5.41, 1.04, 27.42], [-5.36, -2.96, 27.44], [-8.9, 3.0, 27.44], [-1.97, 3.09, 27.44], [-5.09, 4.91, 26.39], [-2.21, -1.18, 26.4], [-1.71, 5.62, 26.39], [-1.77, 0.6, 26.78], [-7.61, -1.89, 26.78], [-6.84, 4.41, 26.78], [-6.14, -0.36, 26.28], [-6.25, 2.37, 26.28], [-3.83, 1.1, 26.28]], "relaxed_positions_A": [[-3.6, -2.08, 6.93], [-5.4, -1.04, 7.51], [-5.39, -3.11, 9.28], [-3.6, -2.08, 11.07], [-5.4, -1.04, 11.62], [-3.6, -2.08, 13.28], [-5.4, -1.04, 13.84], [-5.4, -3.12, 15.62], [-3.6, -2.08, 17.4], [-5.4, -1.04, 17.96], [-3.61, -2.07, 19.63], [-5.41, -1.04, 20.15], [-5.39, -3.1, 22.04], [-3.61, -2.1, 23.59], [-5.36, -0.94, 24.47], [-5.4, 1.04, 6.93], [-7.21, 2.08, 7.51], [-7.2, 0.01, 9.28], [-5.4, 1.04, 11.07], [-7.21, 2.08, 11.62], [-5.4, 1.04, 13.28], [-7.21, 2.08, 13.84], [-7.21, 0.0, 15.62], [-5.4, 1.04, 17.4], [-7.21, 2.08, 17.96], [-5.4, 1.04, 19.64], [-7.21, 2.09, 20.15], [-7.2, -0.02, 22.01], [-5.4, 1.04, 23.52], [-7.15, 2.0, 24.47], [-1.8, 1.04, 6.93], [-3.6, 2.08, 7.51], [-3.59, 0.01, 9.28], [-1.8, 1.04, 11.07], [-3.6, 2.08, 11.62], [-1.8, 1.04, 13.28], [-3.6, 2.08, 13.84], [-3.6, 0.0, 15.62], [-1.8, 1.04, 17.4], [-3.6, 2.08, 17.96], [-1.79, 1.04, 19.64], [-3.6, 2.08, 20.15], [-3.59, 0.01, 22.01], [-1.8, 1.03, 23.75], [-3.71, 2.07, 24.47], [-3.6, 4.16, 6.93], [-5.4, 5.2, 7.51], [-5.39, 3.13, 9.28], [-3.6, 4.16, 11.07], [-5.4, 5.2, 11.62], [-3.6, 4.16, 13.28], [-5.4, 5.2, 13.84], [-5.4, 3.12, 15.62], [-3.6, 4.16, 17.4], [-5.4, 5.2, 17.96], [-3.6, 4.15, 19.63], [-5.41, 5.2, 20.15], [-5.42, 3.13, 22.01], [-3.58, 4.16, 23.59], [-5.25, 5.23, 24.42], [-7.21, 4.16, 6.93], [-7.21, -4.16, 7.51], [-9.0, 3.13, 9.28], [-7.2, 4.16, 11.07], [-7.21, -4.16, 11.62], [-7.21, 4.16, 13.28], [-7.21, -4.16, 13.84], [0.0, 0.0, 15.62], [-7.21, 4.16, 17.4], [-7.21, -4.16, 17.96], [-7.21, 4.16, 19.64], [-7.21, -4.16, 20.16], [-9.0, 3.1, 22.04], [-7.2, 4.17, 23.75], [-7.21, -4.16, 24.33], [-7.21, -2.08, 6.93], [-1.8, 5.2, 7.51], [-1.79, 3.13, 9.28], [-7.2, -2.08, 11.07], [-1.8, 5.2, 11.62], [-7.21, -2.08, 13.28], [-1.8, 5.2, 13.84], [-1.8, 3.12, 15.62], [-7.21, -2.08, 17.4], [-1.8, 5.2, 17.96], [-7.21, -2.09, 19.64], [-1.8, 5.2, 20.15], [-1.82, 3.12, 22.04], [-7.21, -2.08, 23.75], [-1.91, 5.32, 24.42], [-1.8, 7.28, 6.93], [-1.8, -1.04, 7.51], [-3.59, 6.25, 9.28], [-1.8, 7.28, 11.07], [-1.8, -1.04, 11.62], [-1.8, 7.28, 13.28], [-1.8, -1.04, 13.84], [-3.6, 6.24, 15.62], [-1.8, 7.28, 17.4], [-1.8, -1.04, 17.96], [-1.79, 7.29, 19.63], [-1.8, -1.04, 20.15], [-3.6, 6.24, 21.93], [-1.81, 7.29, 23.59], [-1.86, -1.19, 24.42], [-2.53, 7.41, 43.53], [-3.12, 4.74, 43.53], [-3.34, -2.78, 43.53], [-5.27, -2.3, 43.22], [-8.37, 2.61, 43.22], [-2.57, 2.83, 43.22], [-4.4, 2.25, 43.08], [-4.86, -0.43, 43.08], [-6.95, 1.31, 43.08], [-1.87, 0.85, 42.73], [-7.34, -1.92, 42.73], [-7.0, 4.2, 42.74], [-3.6, 6.24, 42.44], [-5.4, 1.04, 41.88], [-5.15, -2.82, 41.4], [-8.87, 2.76, 41.4], [-2.18, 3.19, 41.4], [-4.56, 5.0, 41.25], [-2.4, -1.66, 41.25], [-2.04, 6.03, 41.25], [-1.89, 0.18, 40.96], [-7.91, -1.57, 40.96], [-6.4, 4.53, 40.96], [-6.49, -0.09, 40.78], [-5.84, 2.55, 40.78], [-3.87, 0.67, 40.78], [-6.11, -3.04, 38.7], [-6.78, -5.67, 38.71], [-1.52, 2.46, 38.7], [-3.52, 2.93, 38.51], [-4.71, -1.53, 38.52], [-7.98, 1.72, 38.52], [-2.6, 7.46, 38.3], [-3.05, 4.76, 38.29], [-3.35, -2.85, 38.3], [-7.35, -0.27, 38.03], [-5.56, 3.39, 38.01], [-3.3, -0.0, 38.03], [-7.2, -4.17, 37.61], [-3.6, 6.25, 37.13], [-3.45, 2.35, 36.71], [-5.25, -1.31, 36.73], [-7.5, 2.08, 36.72], [-1.01, 0.87, 36.46], [-7.75, -2.69, 36.46], [-5.65, -4.42, 36.45], [-7.29, -0.85, 36.23], [-6.1, 3.62, 36.22], [-2.83, 0.36, 36.23], [-4.69, 5.12, 36.04], [-2.23, -1.61, 36.04], [-2.09, 5.85, 36.04], [-4.3, 2.16, 33.98], [-4.98, -0.47, 33.99], [-6.92, 1.42, 33.98], [-1.72, 8.13, 33.79], [-2.91, 3.67, 33.8], [-4.38, -2.44, 33.8], [-6.2, -2.94, 33.58], [-6.66, -5.64, 33.57], [-1.55, 2.35, 33.58], [-5.55, 4.93, 33.31], [-1.95, -0.77, 33.29], [-1.5, 5.2, 33.31], [-5.4, 1.03, 32.89], [-7.21, -4.15, 32.41], [-1.65, 7.55, 31.99], [-3.45, 3.89, 32.01], [-3.9, -2.08, 32.0], [-6.42, -0.17, 31.74], [-5.95, 2.51, 31.74], [-3.84, 0.78, 31.73], [-5.49, 4.35, 31.51], [-2.49, -0.54, 31.5], [-8.24, -0.68, 31.51], [-1.09, 0.96, 31.32], [-7.63, -2.65, 31.32], [-5.69, -4.55, 31.32], [-2.4, 7.22, 29.25], [-3.36, 4.71, 29.26], [-3.26, -2.57, 29.25], [-5.23, -2.09, 29.18], [-8.2, 2.45, 29.18], [-2.78, 2.76, 29.18], [-4.58, 2.36, 28.61], [-4.67, -0.34, 28.61], [-6.96, 1.09, 28.6], [-2.22, 0.8, 28.68], [-7.21, -1.6, 28.68], [-6.79, 3.93, 28.68], [-3.6, 6.24, 28.12], [-5.41, 1.04, 27.43], [-5.28, -2.95, 27.49], [-8.93, 2.92, 27.49], [-2.01, 3.15, 27.5], [-5.12, 4.88, 26.41], [-2.22, -1.13, 26.41], [-1.67, 5.61, 26.41], [-1.76, 0.61, 26.83], [-7.6, -1.9, 26.83], [-6.86, 4.41, 26.83], [-6.11, -0.38, 26.32], [-6.29, 2.37, 26.32], [-3.82, 1.14, 26.32]], "largest_force_eV_per_A": 0.047}, "notes_on_the_results": {"warnings": ["The slab of SrMg₂N₂ carries a field, by which its levels are put 0.18 eV higher at the interface than in its middle. The values are less sure for that.", "The joined cell has next to no gap in r²SCAN, so the offsets depend on how the states there are filled.", "The crystals have begun to react or mix, and the values include that. These atoms have lost at least half of their shortest bonds to their own crystal, and are bonded to the other: 3 O of Te₄O₉ (from Te to Mg)."]}, "run_times": ["structure search with the learned potential PET-MAD and D3 (209 atoms): 1,140 s on 16 vCPUs (AMD EPYC).", "r²SCAN+rVV10 potentials and edges of a bulk crystal in our DFT code, 2 runs (5 to 26 atoms): 6 to 13 s each on 16 vCPUs (AMD EPYC).", "HSE06 band edges of a bulk crystal in our DFT code (5 atoms): 9 s on 16 vCPUs (Intel Xeon).", "HSE06 band edges of a bulk crystal in our DFT code (26 atoms): 14 s on 60 vCPUs (Intel Xeon).", "r²SCAN+rVV10 relaxation of a slab in our DFT code, 3 runs (104 to 209 atoms): 55 to 398 s each on 16 vCPUs (AMD EPYC, Intel Xeon).", "r²SCAN+rVV10 single point of a slab in our DFT code, 3 runs (104 to 209 atoms): 53 to 493 s each on 16 vCPUs (AMD EPYC, Intel Xeon)."]}